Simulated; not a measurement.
{"series": "Adsorption of MoCl5 on bare oxides", "what_changes": "the oxide", "about": "These values are gathered from the members' own records, and the series may have further members that aren't given here. A pair of members is compared in the methods that have both. The methods disagree on it if two put it in opposite orders, each by more than any stated margin, and it's otherwise too close to tell if one is within that margin. Signs are counted likewise. A percentage is null where the mean size is within the margin. Agreement between methods doesn't show that they're right.", "quantities": [{"quantity": "adsorption energy, in eV", "methods_and_checks": ["Plane-wave PAW DFT, with one adsorbate in a periodic slab's cell. A learned potential proposed the poses, r²SCAN+rVV10 relaxed the best, and the other functionals took its lowest structure, which they relaxed again on metals and left as it was elsewhere, so another form may be lower in them. Each value is for the lowest structure found in which the adsorbate stays whole, counted from the clean slab and the free adsorbate, and is negative for binding. A member that reacted in every start, or in effect in its lowest structure, is missing. Reactions weren't searched for and no barrier was calculated, so a member with no remark on a lower product may be only metastable too. Members can also differ in their cell, as each one's coverage shows, and unlike surfaces in their slab's thickness and in how fully they're ended."], "members": [{"member": "bare MgO(100)", "note": "0.7 per nm²; Mo bonded to the surface's O at 1.86 Å, with 1 Mg–O bond of the slab opened; its class is unchecked against measurements", "r²SCAN+rVV10": -2.87, "rev-vdW-DF2": -2.44, "RPBE-D3": -2.91, "HSE06-D3": -3.27, "ωB97M-V": -2.94}, {"member": "bare α-Al₂O₃(0001)", "note": "0.7 per nm²; Mo bonded to the surface's O at 1.77 Å, with 1 Mo–Cl bond much stretched, with 2 Al–O bonds of the slab opened; the search also met a lower product of a reaction, at -3.15 eV in r²SCAN+rVV10; its class is unchecked against measurements; its own record has a doubt", "r²SCAN+rVV10": -3.12, "rev-vdW-DF2": -2.9, "RPBE-D3": -3.23, "HSE06-D3": -3.32, "ωB97M-V": -3.2}, {"member": "bare α-quartz SiO₂(0001), closed by siloxane bridges", "note": "0.7 per nm²; no bond to the surface; its class is unchecked against measurements", "r²SCAN+rVV10": -0.43, "rev-vdW-DF2": -0.37, "RPBE-D3": -0.46, "HSE06-D3": -0.65, "ωB97M-V": -0.53}, {"member": "bare anatase TiO₂(101)", "note": "0.9 per nm²; Mo bonded to the surface's O at 1.81 Å; its class is unchecked against measurements", "r²SCAN+rVV10": -2.1, "rev-vdW-DF2": -1.67, "RPBE-D3": -1.76, "HSE06-D3": -2.4, "ωB97M-V": -2.2}, {"member": "bare Cu₂O(111)", "note": "0.8 per nm²; Cl bonded to the surface's Cu at 2.13 Å, with 1 Mo–Cl bond much stretched; counted from a metastable form of the clean slab; the search also met a lower product of a reaction, at -5.21 eV in r²SCAN+rVV10; its class is unchecked against measurements; its own record has a doubt", "r²SCAN+rVV10": -4.77, "rev-vdW-DF2": -3.92, "RPBE-D3": -4.28, "HSE06-D3": -4.94}, {"member": "bare wurtzite ZnO(10-10)", "note": "0.7 per nm²; Mo bonded to the surface's O at 1.85 Å, with 1 Zn–O bond of the slab opened; its class is unchecked against measurements", "r²SCAN+rVV10": -3.75, "rev-vdW-DF2": -3.19, "RPBE-D3": -3.38, "HSE06-D3": -3.82, "ωB97M-V": -3.91}, {"member": "bare β-Ga₂O₃(010)", "note": "0.7 per nm²; Mo bonded to the surface's O at 1.80 Å, with 1 Mo–Cl bond much stretched, with 1 Ga–O bond of the slab opened; counted from a metastable form of the clean slab; the search also met a lower product of a reaction, at -5.27 eV in r²SCAN+rVV10; its class is unchecked against measurements; its own record has a doubt", "r²SCAN+rVV10": -3.86, "rev-vdW-DF2": -3.27, "RPBE-D3": -3.29, "HSE06-D3": -4.02}, {"member": "bare bixbyite Y₂O₃(111)", "note": "0.5 per nm²; Mo bonded to the surface's O at 1.80 Å; the search also met a lower product of a reaction, at -4.59 eV in r²SCAN+rVV10; its class is unchecked against measurements", "r²SCAN+rVV10": -4.29, "rev-vdW-DF2": -3.8, "RPBE-D3": -3.82, "HSE06-D3": -4.52, "ωB97M-V": -4.46}, {"member": "bare monoclinic ZrO₂(-111)", "note": "0.8 per nm²; Mo bonded to the surface's O at 1.79 Å; the search also met a lower product of a reaction, at -3.79 eV in r²SCAN+rVV10; its class is unchecked against measurements", "r²SCAN+rVV10": -3.54, "rev-vdW-DF2": -3.02, "RPBE-D3": -2.92, "HSE06-D3": -3.82, "ωB97M-V": -3.81}, {"member": "bare α-MoO₃(010)", "note": "0.8 per nm²; Mo bonded to the surface's O at 2.12 Å; its class is unchecked against measurements; its own record has a doubt", "r²SCAN+rVV10": -0.79, "rev-vdW-DF2": -0.75, "RPBE-D3": -0.62, "HSE06-D3": -0.75}, {"member": "bare bixbyite In₂O₃(111)", "note": "0.6 per nm²; Mo bonded to the surface's O at 1.80 Å, with 1 Mo–Cl bond much stretched, with 1 In–O bond of the slab opened; the search also met a lower product of a reaction, at -5.82 eV in r²SCAN+rVV10; its class is unchecked against measurements; its own record has a doubt", "r²SCAN+rVV10": -3.13, "rev-vdW-DF2": -2.51, "RPBE-D3": -2.54, "HSE06-D3": -3.43, "ωB97M-V": -3.39}, {"member": "bare rutile SnO₂(110)", "note": "0.8 per nm²; Mo bonded to the surface's O at 2.12 Å; the search also met a lower product of a reaction, at -3.58 eV in r²SCAN+rVV10; its class is unchecked against measurements; its own record has a doubt", "r²SCAN+rVV10": -2.2, "rev-vdW-DF2": -1.88, "RPBE-D3": -1.74, "HSE06-D3": -2.37}, {"member": "bare hexagonal La₂O₃(0001)", "note": "0.8 per nm²; Mo bonded to the surface's O at 1.79 Å; its class is unchecked against measurements", "r²SCAN+rVV10": -3.62, "rev-vdW-DF2": -3.06, "RPBE-D3": -2.83, "HSE06-D3": -4.06, "ωB97M-V": -3.75}, {"member": "bare monoclinic HfO₂(-111)", "note": "0.8 per nm²; Mo bonded to the surface's O at 1.80 Å; the search also met a lower product of a reaction, at -4.79 eV in r²SCAN+rVV10; its class is unchecked against measurements", "r²SCAN+rVV10": -3.59, "rev-vdW-DF2": -3.02, "RPBE-D3": -2.89, "HSE06-D3": -3.81, "ωB97M-V": -3.83}, {"member": "bare monoclinic WO₃(001)", "note": "0.9 per nm²; Mo bonded to the surface's O at 2.10 Å; its class is unchecked against measurements", "r²SCAN+rVV10": -1.42, "rev-vdW-DF2": -1.18, "RPBE-D3": -0.92, "HSE06-D3": -1.39, "ωB97M-V": -1.31}], "agreement": {"margin": 0.05, "all methods": {"on_each_member's_sign": {"agree": 15, "disagree": 0}, "on_each_pair's_order": {"agree": 87, "disagree": 10, "too_close_to_tell": 8}}, "rev-vdW-DF2 against r²SCAN+rVV10": {"on_each_member's_sign": {"agree": 15, "disagree": 0}, "on_each_pair's_order": {"agree": 101, "disagree": 0, "too_close_to_tell": 4}, "mean_difference": 0.433, "mean_absolute_difference_as_percent_of_the_mean_size": 14.9, "mean_absolute_difference_in_changes_between_members_as_percent_of_their_mean_size": 17.4}, "RPBE-D3 against r²SCAN+rVV10": {"on_each_member's_sign": {"agree": 15, "disagree": 0}, "on_each_pair's_order": {"agree": 92, "disagree": 7, "too_close_to_tell": 6}, "mean_difference": 0.393, "mean_absolute_difference_as_percent_of_the_mean_size": 14.4, "mean_absolute_difference_in_changes_between_members_as_percent_of_their_mean_size": 21.8}, "HSE06-D3 against r²SCAN+rVV10": {"on_each_member's_sign": {"agree": 15, "disagree": 0}, "on_each_pair's_order": {"agree": 96, "disagree": 1, "too_close_to_tell": 8}, "mean_difference": -0.206, "mean_absolute_difference_as_percent_of_the_mean_size": 7.4, "mean_absolute_difference_in_changes_between_members_as_percent_of_their_mean_size": 10.6}, "ωB97M-V against r²SCAN+rVV10": {"on_each_member's_sign": {"agree": 11, "disagree": 0}, "on_each_pair's_order": {"agree": 51, "disagree": 1, "too_close_to_tell": 3}, "mean_difference": -0.134, "mean_absolute_difference_as_percent_of_the_mean_size": 5.3, "mean_absolute_difference_in_changes_between_members_as_percent_of_their_mean_size": 9.5}}}]}